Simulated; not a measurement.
{"property": "segregation of a dopant, solute or vacancy to a planar fault", "host": "Mo", "host_structure": "bcc", "fault": "coherent twin boundary on (1 1 2)", "guest": "Al on a site of Mo", "series": ["Guests on sites of Mo at the coherent twin boundary on (1 1 2) in bcc Mo"], "definition": "A segregation energy is that of the cell with the guest at a site, less that with it at the reference, 9.0 Å from the fault's middle. A negative one means that the fault binds the guest. The crystal is mirrored across the boundary.", "method": "r²SCAN, with plane waves and PAW, in a fixed periodic cell of 168 sites, in which the faults lie 18 Å apart and the guest 8.9 Å from its images. The learned potential PET-MAD, which knows no charge, relaxed 15 starts, with the guest or its neighbours pushed off each site. r²SCAN relaxed every atom, from each ideal site, keeping each start's symmetry, with each grain's centre held sideways, and also the joint centre of the two twin planes. The plane waves faded out smoothly about a cutoff of 450 eV, with Gaussian smearing of 0.2 eV, and energies are taken to zero width. It was relaxed on 4×4×1 k-points, and its energy is on 7×7×2. The DFT code's search for lower electronic states ran on each final structure, on the coarser mesh, and included magnetic ones. PBEsol and RPBE repeated the main sites as single points on r²SCAN's structures, at 300 and 300 eV. The structures were scaled by 0.993 for PBEsol and 1.008 for RPBE, which brings the pure host to that functional's own volume. There is no spin–orbit coupling, and no vibration or temperature. Neighbours are listed out to 3.33 Å, or to 1.22 times the nearest one's distance if that is more.", "known_errors": "These segregation energies haven't been checked against measurements. Wider or longer cells, or denser k-meshes, moved the energies of ten substitutional solutes in nonmagnetic elemental metals by 0.005 eV (5%) on average, and at most by 0.02. Larger cells weren't tried in compounds. A search with three times the starts and no symmetry changed one of 13 cases drawn at random, none of them an interstitial, by over 0.01 eV. That was Ni in TiN, by 0.06, which can leave its site in several directions. A metal's expansion is an estimate, corrected by the finer mesh's stress and a guessed stiffness, and can differ by 0.05 Å from its relaxed structure's.", "segregation_energy_on_the_site_nearest_the_fault's_middle_eV": {"r2SCAN": 0.037, "PBEsol": 0.054, "RPBE": 0.047}, "agreement": "The methods agree on the sign. They span 0.017, or 37% of their mean size.", "lowest_site_near_the_fault": {"height_ang": -1.36, "segregation_energy_eV": {"r2SCAN": -0.027, "PBEsol": -0.002, "RPBE": -0.016}}, "sites": [{"height_ang": 0.0, "segregation_energy_eV": {"r2SCAN": 0.037, "PBEsol": 0.054, "RPBE": 0.047}, "r2SCAN": {"without_the_guest": {"neighbours_ang": "2 Mo at 2.729, 2 Mo at 2.762, 4 Mo at 2.767, 4 Mo at 3.171, 2 Mo at 3.186", "bader_charge_e": 0.0}, "neighbours_ang": "1 Mo at 2.753, 2 Mo at 2.761, 1 Mo at 2.785, 4 Mo at 2.790, 4 Mo at 3.117, 2 Mo at 3.185", "move_off_the_site_ang": 0.04, "bader_charge_e": 1.0, "segregation_on_the_coarser_mesh_eV": 0.046}}, {"height_ang": -1.36, "segregation_energy_eV": {"r2SCAN": -0.027, "PBEsol": -0.002, "RPBE": -0.016}, "r2SCAN": {"without_the_guest": {"neighbours_ang": "1 Mo at 2.698, 3 Mo at 2.711, 2 Mo at 2.729, 2 Mo at 2.767, 1 Mo at 3.130, 2 Mo at 3.143, 2 Mo at 3.171", "bader_charge_e": -0.02}, "neighbours_ang": "1 Mo at 2.702, 3 Mo at 2.717, 1 Mo at 2.750, 1 Mo at 2.785, 2 Mo at 2.813, 1 Mo at 3.027, 2 Mo at 3.107, 2 Mo at 3.125", "move_off_the_site_ang": 0.06, "bader_charge_e": 1.0, "segregation_on_the_coarser_mesh_eV": -0.04}}, {"height_ang": -2.61, "segregation_energy_eV": {"r2SCAN": 0.107}, "r2SCAN": {"without_the_guest": {"neighbours_ang": "2 Mo at 2.711, 1 Mo at 2.719, 2 Mo at 2.729, 2 Mo at 2.734, 1 Mo at 2.762, 4 Mo at 3.143, 1 Mo at 3.150, 1 Mo at 3.186", "bader_charge_e": 0.01}, "neighbours_ang": "2 Mo at 2.750, 2 Mo at 2.757, 1 Mo at 2.765, 2 Mo at 2.773, 1 Mo at 2.779, 2 Mo at 3.090, 2 Mo at 3.097, 1 Mo at 3.119, 1 Mo at 3.143", "move_off_the_site_ang": 0.01, "bader_charge_e": 0.97, "segregation_on_the_coarser_mesh_eV": 0.097}}, {"height_ang": -7.75, "segregation_energy_eV": {"r2SCAN": 0.021}, "r2SCAN": {"without_the_guest": {"neighbours_ang": "7 Mo at 2.728, 1 Mo at 2.735, 6 Mo at 3.150", "bader_charge_e": 0.0}, "neighbours_ang": "3 Mo at 2.757, 5 Mo at 2.763, 6 Mo at 3.108", "move_off_the_site_ang": 0.0, "bader_charge_e": 1.02, "segregation_on_the_coarser_mesh_eV": 0.014}}, {"height_ang": -9.04, "role": "the reference", "stands_at_eV": 0.0, "r2SCAN": {"without_the_guest": {"neighbours_ang": "8 Mo at 2.728, 6 Mo at 3.150", "bader_charge_e": 0.0}, "neighbours_ang": "2 Mo at 2.754, 2 Mo at 2.759, 4 Mo at 2.764, 6 Mo at 3.108", "move_off_the_site_ang": 0.0, "bader_charge_e": 1.02}}], "relaxation_volume_at_the_reference_from_the_cell's_pressure_r2SCAN_ang3": -1.2, "clean_fault_r2SCAN": {"energy_mJ_per_m2": 637, "expansion_along_the_normal_ang": 0.07, "volume_for_each_site_ang3": 15.7}, "perfect_crystal_r2SCAN": {"space_group": "Im-3m (229)", "unstrained_cell_to_which_the_indices_refer": {"a_ang": 3.151, "b_ang": 3.151, "c_ang": 3.151, "alpha": 90.0, "beta": 90.0, "gamma": 90.0}, "bulk_modulus_at_fixed_shape_and_sites_GPa": 272}, "structures_r2SCAN": {"about": "The atoms are those nearest the guest, in Å from it, with z along the fault's normal.", "cell_ang": [[0.0, -8.912, 0.0], [8.186, 4.456, 0.0], [0.0, 0.0, 36.151]], "at_a_height_of_0.0_ang": ["Al 0.000 0.000 0.000", "Mo -2.753 0.000 0.000", "Mo -0.861 0.000 -2.623", "Mo -0.861 0.000 2.623", "Mo 2.785 0.000 0.000", "Mo 0.967 -2.237 -1.359", "Mo 0.967 -2.237 1.359", "Mo 0.967 2.237 -1.359", "Mo 0.967 2.237 1.359", "Mo -1.750 2.205 -1.338", "Mo -1.750 2.205 1.338", "Mo -1.750 -2.205 -1.338", "Mo -1.750 -2.205 1.338", "Mo 1.847 0.000 -2.595", "Mo 1.847 0.000 2.595", "Mo -3.602 0.000 -2.614", "Mo -3.602 0.000 2.614", "Mo 0.039 4.456 0.000", "Mo 0.061 -2.235 -3.902", "Mo 0.061 -2.235 3.902", "Mo 0.061 2.235 -3.902", "Mo 0.061 2.235 3.902", "Mo 3.694 -2.222 -1.356", "Mo 3.694 -2.222 1.356", "Mo 3.694 2.222 -1.356", "Mo 3.694 2.222 1.356"], "at_the_reference": ["Al 0.000 0.000 0.000", "Mo -0.914 0.000 -2.598", "Mo 0.914 0.000 2.598", "Mo 2.759 0.000 -0.003", "Mo -2.759 0.000 0.003", "Mo -0.923 2.258 1.299", "Mo 0.923 2.258 -1.299", "Mo -0.923 -2.258 1.299", "Mo 0.923 -2.258 -1.299", "Mo -1.797 2.196 -1.267", "Mo 1.797 2.196 1.267", "Mo -1.797 -2.196 -1.267", "Mo 1.797 -2.196 1.267", "Mo -1.796 0.000 2.538", "Mo 1.796 0.000 -2.538", "Mo 0.000 -4.456 0.000", "Mo -3.641 -2.230 1.287", "Mo 3.641 2.230 -1.287", "Mo -3.641 2.230 1.287", "Mo 3.641 -2.230 -1.287", "Mo 0.001 2.235 3.863", "Mo -0.001 2.235 -3.863", "Mo 3.647 0.000 2.571", "Mo 0.001 -2.235 3.863", "Mo -0.001 -2.235 -3.863", "Mo -3.647 0.000 -2.571"]}, "run_times": ["r²SCAN relaxation of the perfect crystal, in the DFT code (1 atoms): 13 s on 8 vCPUs (AMD EPYC).", "a search of a boundary's structures on the learned potential PET-MAD (28 atoms): 36 s on 16 vCPUs (Intel Xeon).", "r²SCAN relaxation of a fault, with single points of it and of the perfect crystal, in the DFT code, in which at least one calculation stopped for want of memory (28 atoms): 1,728 s on 16 vCPUs (AMD EPYC).", "a search of a guest's sites and forms on the learned potential PET-MAD (168 atoms): 88 s on 16 vCPUs (AMD EPYC).", "r²SCAN runs of the wide cell without a guest, in the DFT code, 2 runs (168 atoms): 197 to 1,948 s each on 16 vCPUs (AMD EPYC).", "r²SCAN relaxation and single point of a guest at one site, in the DFT code, 5 runs (168 atoms): 1,859 to 2,553 s each on 32 vCPUs (AMD EPYC, Intel Xeon).", "PBEsol search for the perfect crystal's volume, in the DFT code (1 atoms): 5 s on 8 vCPUs (AMD EPYC).", "PBEsol single points on r²SCAN's structures, in the DFT code, 3 runs (168 atoms): 1,189 to 1,311 s each on 16 vCPUs (AMD EPYC).", "RPBE search for the perfect crystal's volume, in the DFT code (1 atoms): 6 s on 8 vCPUs (AMD EPYC).", "RPBE single points on r²SCAN's structures, in the DFT code, 3 runs (168 atoms): 1,088 to 1,214 s each on 16 vCPUs (AMD EPYC)."]}